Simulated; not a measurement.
{"formula": "LaYCo4P4", "space_group": "P4/mmm", "property": "magnetic ground state among collinear orders", "method": {"name": "r²SCAN", "program": "dft", "known_error": "On metals of V to Ni other than oxides and halides in our tests, it told rightly whether a magnet has a net moment or is an antiferromagnet in 82 of 96, made strong magnets' net moments 14% too large on average, and gave moments to 13 of 22 that have no magnetic order. Its competing phases and elements may have used one too. Put on one zero, their energies agreed within 0.13 meV per atom in nine of ten, but about one magnetic run in fifty ended in another state."}, "notes": ["The moments are spins alone, and a site's is that within a sphere whose radius is about 0.4 of its atom's shortest bond.", "The polarisation is averaged over about 0.1 eV.", "Moments that are too large can reverse the polarisation's sign, as they do in iron.", "In our tests r²SCAN made most magnetic metals' net moments too large, a few by over half. A weak moment can be several times too large, and even a large one may not be real."], "caution": "Some of these results are doubtful; see the notes after them.", "values": {"magnetic_order": "ferromagnetic", "kind_of_order_is_decided_in_this_method": false, "net_moment_μB_per_formula_unit": 3.24, "magnetisation_T": 0.25, "site_moments_μB": {"Co": 0.83}, "spin_polarisation_at_fermi_level_percent": 14, "list_of_orders": [{"order": "parallel spins", "energy_meV_per_magnetic_atom": 0}, {"order": "spins opposed in none of the Co–Co pairs at 2.71 Å, none at 4.65 Å and all at 5.44 Å", "energy_meV_per_magnetic_atom": 1.1}, {"order": "spins opposed in none of the Co–Co pairs at 2.71 Å, all at 4.65 Å and all at 5.44 Å", "energy_meV_per_magnetic_atom": 6.8}, {"order": "spins opposed in none of the Co–Co pairs at 2.71 Å, all at 4.65 Å and none at 5.44 Å", "energy_meV_per_magnetic_atom": 7.2}, {"order": "spins opposed in all of the Co–Co pairs at 2.71 Å, none at 4.65 Å and none at 5.44 Å (0.3 μB on Co)", "energy_meV_per_magnetic_atom": 152}]}, "structure": {"cell": {"a": 3.838, "c": 10.072}, "sites": [["La", "1a", 0, 0, 0], ["Y", "1d", 0.5, 0.5, 0.5], ["Co", "4i", 0, 0.5, 0.2694], ["P", "2g", 0, 0, 0.3788], ["P", "2h", 0.5, 0.5, 0.159]], "relaxed_in": "r²SCAN", "starting_structure": "a guess, made by putting other elements into another crystal's structure, and relaxing or resizing it with learned potentials"}, "ground_state": {"method": "r²SCAN", "program": "dft", "energy_above_hull_meV_per_atom": 0}, "notes_on_the_results": {"notes": ["By their coarse meshes of k-points, the list's energies can be several meV off.", "The magnetic order is undecided, since the lowest states are too close to rank with confidence. One of them has opposed spins and no net moment, and the values are for another.", "This is the lowest state found from 15 collinear starts. The list's distances and energies, per Co, are from rougher runs with fewer k-points, on the structure relaxed from parallel spins. With the full k-points, and relaxed only where that promised a gain, the best other state lies 0.9 meV per Co higher. The list leaves out further states, from +46 up."]}}